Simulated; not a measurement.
{"formula": "AgV2(P2O7)2", "space_group": "P-1", "property": "magnetic ground state among collinear orders", "method": {"name": "r²SCAN", "program": "dft", "known_error": "On oxides and halides that come out as metals without a U in our tests, it told rightly whether a magnet has a net moment or is an antiferromagnet in 25 of 44, and gave moments to 32 of 38 that have no magnetic order. Its competing phases and elements may have used any of our builds. Put on one zero, their energies agreed within 0.13 meV per atom in nine of ten, but about one magnetic run in fifty ended in another state."}, "notes": ["The moments are spins alone, and a site's is that within a sphere whose radius is about 0.4 of its atom's shortest bond.", "A label such as V1 counts that element's sites, in the structure's order.", "The polarisation is averaged over about 0.1 eV.", "Without a U, r²SCAN can turn an insulating oxide or halide with moments into a metal.", "r²SCAN can give a metal moments that are too large, or that the real one lacks, and can choose the wrong order."], "caution": "Some of these results are doubtful; see the notes after them.", "structure": {"cell": {"a": 4.798, "b": 6.962, "c": 7.953, "alpha": 91, "beta": 93.95, "gamma": 105.2}, "sites": [["Ag", "1a", 0, 0, 0], ["V", "1b", 0, 0, 0.5], ["V", "1e", 0.5, 0.5, 0], ["P", "2i", 0.0099, 0.6253, 0.7538], ["P", "2i", 0.3788, 0.7647, 0.302], ["O", "2i", 0.1015, 0.8018, 0.6462], ["O", "2i", 0.1529, 0.3298, 0.0965], ["O", "2i", 0.1782, 0.9011, 0.3085], ["O", "2i", 0.2101, 0.5473, 0.3595], ["O", "2i", 0.2656, 0.5463, 0.8106], ["O", "2i", 0.3619, 0.1779, 0.5696], ["O", "2i", 0.4561, 0.7422, 0.1214]], "relaxed_in": "r²SCAN", "starting_structure": "a guess, made by putting other elements into another crystal's structure, and relaxing or resizing it with learned potentials"}, "values": {"magnetic_order": "ferromagnetic", "kind_of_order_is_decided_in_this_method": true, "net_moment_μB_per_formula_unit": 3.0, "magnetisation_T": 0.14, "site_moments_μB": {"V1": 1.14, "V2": 1.22}, "spin_polarisation_at_fermi_level_percent": 100, "whole_band_gap_of_the_insulating_spin_eV": 2.67, "list_of_orders": [{"order": "parallel spins", "energy_meV_per_magnetic_atom": 0}, {"order": "spins opposed in none of the V1–V1 pairs at 4.80 Å, none of the V1–V2 pairs at 5.24 Å, all at 5.58 Å and all of the V1–V1 pairs at 6.96 Å", "energy_meV_per_magnetic_atom": 4.6}, {"order": "spins opposed in none of the V1–V1 pairs at 4.80 Å, half of the V1–V2 pairs at 5.24 Å, half at 5.58 Å and none of the V1–V1 pairs at 6.96 Å", "energy_meV_per_magnetic_atom": 8.9}, {"order": "spins opposed in all of the V1–V1 pairs at 4.80 Å, none of the V1–V2 pairs at 5.24 Å, none at 5.58 Å and all of the V1–V1 pairs at 6.96 Å", "energy_meV_per_magnetic_atom": 18.9}]}, "ground_state": {"method": "r²SCAN", "program": "dft", "energy_above_hull_meV_per_atom": 0}, "notes_on_the_results": {"notes": ["By their coarse meshes of k-points, the list's energies can be several meV off.", "This is the lowest state found from 15 collinear starts. The list's distances and energies, per V, are from rougher runs with fewer k-points, on the structure relaxed from parallel spins. With the full k-points, and relaxed only where that promised a gain, the best other state lies 4.6 meV per V higher. The list leaves out further states, from +9.0 up.", "The ground state's Fermi level lies about 0.7 eV above a gap of about 0.4 eV, with 3 electrons between them for every 21 atoms, and about 0.2 eV below a gap of about 0.3 eV, with 1 hole between them for every 21 atoms. It is a half-metal, with its gap in the minority spin."]}}